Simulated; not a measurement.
{"formula": "Y2Ti2O7", "space_group": "P2_1", "property": "effective masses", "method": {"name": "r²SCAN without spin–orbit coupling or phonons, as the bare bands' conductivity masses, averaged over each edge's carriers at 300 K", "program": "The DFT code and BoltzTraP2 26.3.1"}, "notes": ["A carrier's mass is the harmonic mean over directions.", "The distance to the next band is the least at one k-point, among the states within 0.1 eV of the edge.", "Values are capped at 50 mₑ. A heavier mass is only rough, and the interpolation's noise can make it far too light.", "The remaining notes are on the crystal's structure and ground state.", "In a wide-gap oxide of Ti, V, Nb, Ta, Mo or W, the gap in r²SCAN is typically 0 to 15% below the measured edge of absorption, by our tests."], "caution": "Some of these results are doubtful; see the notes after them.", "structure": {"cell": {"a": 7.47, "b": 5.316, "c": 13.088, "beta": 98.33}, "sites": [["Y", "2a", 0.1422, 0, 0.0639], ["Y", "2a", 0.234, 0.4111, 0.4242], ["Y", "2a", 0.2849, 0.8878, 0.6322], ["Y", "2a", 0.3542, 0.4229, 0.8859], ["Ti", "2a", 0.0305, 0.4087, 0.6228], ["Ti", "2a", 0.0709, 0.9265, 0.8209], ["Ti", "2a", 0.4102, 0.4366, 0.1727], ["Ti", "2a", 0.4693, 0.9081, 0.3733], ["O", "2a", 0.0095, 0.075, 0.6793], ["O", "2a", 0.0579, 0.6796, 0.5252], ["O", "2a", 0.0737, 0.2043, 0.9072], ["O", "2a", 0.1276, 0.5949, 0.7327], ["O", "2a", 0.139, 0.7096, 0.931], ["O", "2a", 0.1722, 0.3157, 0.1852], ["O", "2a", 0.2214, 0.9871, 0.3841], ["O", "2a", 0.2727, 0.2949, 0.5914], ["O", "2a", 0.3265, 0.0185, 0.8047], ["O", "2a", 0.366, 0.737, 0.1171], ["O", "2a", 0.4129, 0.2314, 0.0537], ["O", "2a", 0.4224, 0.5728, 0.3222], ["O", "2a", 0.4557, 0.6767, 0.5271], ["O", "2a", 0.487, 0.5959, 0.7357]], "relaxed_in": "r²SCAN", "starting_structure": "a guess, made by putting other elements into another crystal's structure, and relaxing or resizing it with learned potentials"}, "values": {"electron_mass_mₑ": 3.8, "electron_masses_by_direction_mₑ": {"along a": 2.0, "along b": 3.6, "normal to the ab plane": "over 50"}, "electron_density_of_states_mass_mₑ": 3.8, "effective_density_of_conduction_states_at_300_K_per_cm3": 1.8e+20, "conduction_bottom_at": "Γ", "distance_to_the_next_conduction_band_eV": 0.06, "hole_mass_mₑ": 2.8, "hole_masses_by_direction_mₑ": {"at 14° from [101]": 1.9, "at 17° from [10−1]": 2.8, "along b": 5.6}, "hole_density_of_states_mass_mₑ": 2.8, "effective_density_of_valence_states_at_300_K_per_cm3": 1.2e+20, "valence_top_at": "Γ", "distance_to_the_next_valence_band_eV": 0.01}, "ground_state": {"method": "r²SCAN", "program": "dft", "energy_above_hull_meV_per_atom": 0, "magnetic_order": "none"}, "notes_on_the_results": {"notes": ["Electrons, whose edge lies at Γ: 1.99 mₑ along a, 3.61 along b and 160 normal to the ab plane, with a harmonic mean of 3.82. Their density-of-states mass, with all bands and valleys, is 3.79 mₑ. At the edge's own wavevector, the next band lies 0.15 eV higher. Among the states within 0.1 eV of the edge, that vertical distance falls to about 0.06 eV."], "on_the_method": {"known_error": "We have no test on bands as narrow as its electrons', whose masses depend strongly on the functional, and whose real carriers often hop as small polarons, while in our tests the holes' masses of nine semiconductors were 13% off HSE06's."}}, "run_times": {"this_property": ["r²SCAN single point with band energies, 5 runs (44 atoms, 18 k-points): from 32 s (bands at 39 k-points) to 3.2 min (bands at 320 k-points) on 16 vCPUs, summing to 9.2 min.", "BoltzTraP2, band interpolation and Boltzmann transport (44 atoms, 17 bands, 342 irreducible k-points): 5 s on 4 vCPUs (AMD EPYC).", "Together these used 2.5 vCPU-hours."]}}